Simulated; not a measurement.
{"material": "Pm-3m FeNi₃(111) on Fddd RuGa₂(010)", "family": "metals on semiconductors and insulators", "design": {"substrate": "RuGa2", "film": "FeNi3", "fit": 1}, "method": "One abrupt interface between two stoichiometric slabs in vacuum, at 0 K, with the film strained to the substrate. Indices are on the axes of each space group's standard setting. Each crystal was relaxed beforehand in r²SCAN+rVV10 in VASP. The learned potential PET-MAD ranked its faces and endings, and with D3 chose the arrangement, and but for magnetic metals and some other magnets set the film's thinning and inner displacements and each slab's far face, which DFT holds as they are. r²SCAN+rVV10 in our DFT code (PAW, 480 eV, dipole correction) relaxed up to 6 Å on each side of the interface, and the same atoms of each slab alone, for up to three pairs of endings. The values are those of the pair with the highest work of separation less the cost of its two cuts, which is the potential's less what the bare slabs gain in DFT. Band edges are those of the unstrained bulk crystals in HSE06, plus any spin–orbit shift from r²SCAN in VASP, lined up by the atoms' potentials in each slab's middle, and followed to the interface along any field there.", "check_against_measurements": {"summary": "The barriers were compared with published measurements on 249 pairs, whatever face was measured and with a pair's two barriers related by its measured gap, and were 0.45 eV off for electrons and 0.53 for holes (root mean square), with the largest misses on wide gaps. Their differences between two substrates under one metal beat predicting none, though for electrons only narrowly without the gaps of over 5 eV, but those between two metals on one substrate didn't: they were 0.44 eV off against 0.38, though 70% of those measured at 0.2 eV or more had the right sign. The works were compared with those of 62 pairs, mostly from liquid drops on ceramics or glass and then raised by 28% (the median by which the solid metals' calculated surface energies exceed their liquids' measured surface tensions), and were 0.76 J/m² too high on average, most of all on nitrides, SiC and diamond, and their differences were worse than predicting none (1.04 against 0.54 J/m²). The dipole is unchecked. Where two metals' barriers were calculated to differ by 0.65 eV or more, the measured difference was typically a third of that, so a ranking of metals is the calculation's, and may not hold in real contacts. The 25 electron barriers that were calculated at 0.6 eV or less, with 1.5 eV or more for holes, were 0.5 eV too low on average. About a fifth of the library was added after this comparison: most of its magnets, ordered alloys and semimetals, every crystal of over 24 atoms, and those with Pr, Nd or a noble gas. Eleven electron barriers with those metals, seven of them Cr's, were then 0.77 eV off, or 0.43 without Cr on BN, which was 2.2 eV too low. Three more were stopped unfinished.", "properties": {"electron barrier": {"bar": "missed, with an error in a change of substrate of 0.63 eV, against a bar of 0.40 and 1.31 for predicting no change", "least_change_taken_as_resolved": "0.65 eV"}, "hole barrier": {"bar": "missed, with an error in a change of substrate of 0.80 eV, against a bar of 0.40 and 1.71 for predicting no change", "least_change_taken_as_resolved": "0.8 eV"}}, "failed": {"a barrier's change between two metals on one substrate": "an error of 0.44 eV, against a bar of 0.40 and 0.38 for predicting no change", "work of separation": "an error in a change of 1.04 J/m², against a bar of 0.45 and 0.54 for predicting no change"}}, "known_limit": "Against measurements of liquid metals on crystals with a gap, this method's works of separation did worse than predicting no change. They are those of ideal, clean faces, and can be many times the measured ones, above all on diamond, SiC and nitrides.", "warnings": ["Nothing tests how far the two crystals would react in time, or whether this interface could be grown. Other faces, endings or oxygen contents can give very different values."], "caution": "Some of these results are doubtful; see the notes after them.", "substrate": {"formula": "RuGa2", "space_group": "Fddd", "lattice_lengths_A": [4.714, 8.158, 8.668], "face": "(010)", "cells_in_the_ending": 1, "outer_planes_before_relaxing": "Ga, Ru at 0.7 Å, Ga at 1.3 Å, Ga at 2.0 Å", "on_the_relaxed_bare_face": "each element's outermost atom lies at a depth of 0.0 Å for Ga and 0.7 Å for Ru", "hse06_gap_eV": 0.59, "r2scan_rvv10_gap_without_spin_orbit_coupling_eV": 0.28, "spin_orbit_coupling_included": true, "bare_ionisation_energy_eV": 4.72, "bare_electron_affinity_eV": 4.13}, "film": {"formula": "FeNi3", "space_group": "Pm-3m", "lattice_lengths_A": [3.505, 3.505, 3.505], "face": "(111)", "cells_in_the_ending": 1, "outer_planes_before_relaxing": "FeNi₃, FeNi₃ at 2.0 Å", "on_the_relaxed_bare_face": "each element's outermost atom lies at a depth of 0.0 Å for Fe and 0.0 Å for Ni", "note": "The lattice lengths are the unstrained crystal's, and the bare levels the strained film's.", "bare_work_function_eV": 5.23}, "fit": "1 cell of FeNi₃(111) on 1 of RuGa₂(010), with [1-10] along [100], in 20.4 Å² and 57 atoms; the film is strained by +1.0% and −4.9% in the plane and +2.1% along its normal", "values": {"electron_barrier_eV": 0.82, "hole_barrier_eV": -0.23, "work_of_separation_J_per_m2": 3.67, "shortest_distance_across_A": 2.33, "interface_dipole_eV": 0.28}, "standard_errors": {"electron_barrier_eV": 0.23, "hole_barrier_eV": 0.23, "interface_dipole_eV": 0.23}, "definitions": {"electron_barrier_eV": "The substrate's conduction edge less the Fermi level.", "hole_barrier_eV": "The Fermi level less the substrate's valence edge.", "work_of_separation_J_per_m2": "The energy to part the interface into two relaxed slabs, with the film still strained.", "shortest_distance_across_A": "The shortest distance between an atom of the substrate and one of the film.", "interface_dipole_eV": "How far joining raises the film's levels against the substrate's, from where a common vacuum level puts them.", "standard_errors": "Rough allowances for tied endings, a field in a slab, charge in r²SCAN's bands or a semimetal's gap on the k-mesh. They aren't statistical, and leave out the method's own error."}, "search": ["the learned potential PET-MAD, with D3's dispersion, relaxed 32 placings, and has a work of separation of 3.88 J/m² for this one", "RuGa₂ ends, before relaxing and in one cell of its face, in Ga, Ru at 0.7 Å, Ga at 1.3 Å, Ga at 2.0 Å", "FeNi₃ ends, before relaxing and in one cell of its face, in FeNi₃, FeNi₃ at 2.0 Å", "the potential has no spin, and was given Cr in place of Fe", "in the search, ferromagnetic FeNi₃ kept its bulk's structure throughout"], "other_endings": [], "bonding": "shortest distance across 2.33 Å (Ni–Ga, the film's atom first); contacts within 1.17 times their covalent radii and 0.7 Å of both atoms' shortest: Ni–Ga 14.7 per nm² at 2.33–2.39 Å, Fe–Ru 4.9 per nm² at 2.60 Å, Ni–Ru 9.8 per nm² at 2.69–2.78 Å", "structure": {"cell_A": [[4.714, 0.0, 0.0], [2.357, 4.334, 0.0], [0.0, 0.0, 48.0]], "symbols": "Ga Ru Ga Ga Ru Ga Ga Ru Ga Ga Ru Ga Ga Ru Ga Ga Ru Ga Ga Ru Ga Ga Ru Ga Ga Ru Ga Ga Ru Ga Ga Ru Ga Fe Ni Ni Ni Fe Ni Ni Ni Fe Ni Ni Ni Fe Ni Ni Ni Fe Ni Ni Ni Fe Ni Ni Ni", "substrate_atoms": 33, "positions_from_the_learned_potential_A": [[2.38, 4.32, 7.26], [1.19, 2.16, 8.0], [4.73, 4.33, 8.44], [3.54, 2.17, 9.1], [2.36, 4.33, 9.96], [1.18, 2.16, 10.52], [4.72, 4.33, 11.26], [3.54, 2.17, 11.95], [0.0, 0.0, 12.57], [1.18, 2.17, 13.29], [2.36, 0.0, 13.95], [3.54, 2.17, 14.6], [0.0, 0.0, 15.33], [1.18, 2.17, 15.98], [2.36, 0.0, 16.64], [3.54, 2.17, 17.36], [0.0, 0.0, 18.02], [1.18, 2.17, 18.68], [2.36, 0.0, 19.4], [3.54, 2.17, 20.06], [0.0, 0.0, 20.72], [1.18, 2.17, 21.44], [2.36, 0.0, 22.1], [3.54, 2.17, 22.76], [0.0, 0.0, 23.48], [5.89, 2.17, 24.13], [2.36, 0.0, 24.8], [3.54, 2.17, 25.49], [4.71, 0.01, 26.12], [1.2, 2.14, 26.93], [4.78, 4.29, 27.67], [3.52, 2.18, 28.13], [0.09, 0.09, 28.58], [4.81, 2.91, 40.74], [1.27, 0.74, 40.74], [3.63, 0.74, 40.74], [2.45, 2.91, 40.74], [0.09, 0.02, 38.67], [3.63, 2.19, 38.67], [1.27, 2.19, 38.67], [2.45, 0.02, 38.67], [2.45, 1.47, 36.61], [5.99, 3.63, 36.61], [3.63, 3.63, 36.61], [4.81, 1.47, 36.61], [4.81, 2.91, 34.54], [1.27, 0.74, 34.54], [3.63, 0.74, 34.54], [2.45, 2.91, 34.54], [0.09, 0.02, 32.47], [3.63, 2.19, 32.47], [1.27, 2.19, 32.47], [2.45, 0.02, 32.47], [2.45, 1.47, 30.41], [5.99, 3.63, 30.41], [3.63, 3.63, 30.41], [4.81, 1.47, 30.41]], "relaxed_positions_A": [[2.38, 4.32, 7.26], [1.19, 2.16, 8.0], [4.73, 4.33, 8.44], [3.54, 2.17, 9.1], [2.36, 4.33, 9.96], [1.18, 2.16, 10.52], [4.72, 4.33, 11.26], [3.54, 2.17, 11.95], [0.0, 0.0, 12.57], [1.18, 2.17, 13.29], [2.36, 0.0, 13.95], [3.54, 2.17, 14.6], [0.0, 0.0, 15.33], [1.18, 2.17, 15.98], [2.36, 0.0, 16.64], [3.54, 2.17, 17.36], [0.0, 0.0, 18.02], [1.18, 2.17, 18.68], [2.36, 0.0, 19.4], [3.54, 2.17, 20.06], [0.0, 0.0, 20.72], [1.18, 2.17, 21.44], [2.36, 0.0, 22.1], [3.54, 2.17, 22.76], [0.0, 0.0, 23.48], [5.89, 2.17, 24.15], [2.36, 0.01, 24.79], [3.55, 2.18, 25.5], [4.73, 0.02, 26.16], [1.2, 2.17, 26.96], [4.76, 4.34, 27.57], [3.55, 2.2, 28.17], [0.06, 0.07, 28.67], [4.78, 2.98, 40.73], [1.25, 0.81, 40.73], [3.6, 0.81, 40.73], [2.42, 2.98, 40.73], [0.07, 0.09, 38.67], [3.6, 2.26, 38.67], [1.25, 2.26, 38.67], [2.42, 0.09, 38.67], [2.42, 1.54, 36.6], [5.96, 3.7, 36.6], [3.6, 3.7, 36.6], [4.78, 1.54, 36.6], [4.78, 2.92, 34.55], [1.24, 0.76, 34.57], [3.6, 0.76, 34.56], [2.42, 2.93, 34.57], [0.05, -0.02, 32.51], [3.57, 2.15, 32.54], [1.23, 2.13, 32.55], [2.4, -0.01, 32.53], [2.41, 1.35, 30.34], [5.95, 3.52, 30.55], [3.62, 3.52, 30.51], [4.76, 1.43, 30.55]], "largest_force_eV_per_A": 0.041}, "notes_on_the_results": {"warnings": ["The slab of RuGa₂ carries a field, by which its levels are put 0.14 eV lower at the interface than in its middle. The values are less sure for that.", "Alone, the slab of RuGa₂ has states deep in its gap, as a face that isn't fully reconstructed does. Its bare levels, the dipole and the work may therefore be far from a real surface's, and so may the line-up where the crystals hardly bond.", "A negative barrier's size isn't reliable, since the edges were corrected after the charge had settled, and the k-mesh misses the band's extremum. It means that there is little or no barrier, and that the other is about the gap."]}, "run_times": ["structure search with the learned potential PET-MAD and D3 (57 atoms): 96 s on 16 vCPUs (Intel Xeon).", "r²SCAN+rVV10 potentials and edges of a bulk crystal in our DFT code (6 atoms): 5 s on 16 vCPUs (AMD EPYC).", "HSE06 band edges of a bulk crystal in our DFT code (6 atoms): 21 s on 16 vCPUs (AMD EPYC).", "r²SCAN+rVV10 relaxation of a slab in our DFT code, 3 runs (24 to 57 atoms): 91 to 1,047 s each on 16 vCPUs (Intel Xeon).", "r²SCAN+rVV10 single point of a slab in our DFT code, 3 runs (24 to 57 atoms): 82 to 304 s each on 16 vCPUs (AMD EPYC, Intel Xeon)."]}